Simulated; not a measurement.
{"series": "Ions by the loss of X from SeEtX, in the gas", "what_changes": "the ligand X", "about": "These values are gathered from the members' own records, and the series may have further members that aren't given here. A pair of members is compared in the methods that have both. The methods disagree on it if two put it in opposite orders, each by more than any stated margin, and it's otherwise too close to tell if one is within that margin. Signs are counted likewise. A percentage is null where the mean size is within the margin. Agreement between methods doesn't show that they're right.", "quantities": [{"quantity": "the threshold at 0 K of dissociative attachment, with the electron on what is lost, in eV", "methods_and_checks": ["A threshold is the least energy that an electron has to bring for the parts at rest, with no barrier or resonance calculated, and a negative one means that the step gives out energy. Single points in PySCF, in a triple-zeta basis with diffuse functions (quadruple zeta for CCSD(T)), on ωB97X-D3(BJ) structures, with a shared spin–orbit shift and, unless the value is vertical, zero-point energy. A member may never have been made. Each ion has the lowest form that any start reached. Other isomers weren't searched for, and may lie lower. Thresholds of attachment aren't checked against measurements."], "members": [{"member": "e⁻ + SeHEt → SeEt + H⁻ (X = H)", "ωB97M-V": 2.4, "PBE0-D3(BJ)": 2.54, "r²SCAN-D4": 2.48, "B2GP-PLYP-D3(BJ)": 2.6, "CCSD(T)": 2.49}, {"member": "e⁻ + SeEt2 → SeEt + C2H5⁻ (X = Et)", "ωB97M-V": 2.79, "PBE0-D3(BJ)": 2.92, "r²SCAN-D4": 2.82, "B2GP-PLYP-D3(BJ)": 2.86, "CCSD(T)": 2.84}, {"member": "e⁻ + SeEtF → SeEt + F⁻ (X = F)", "ωB97M-V": 0.15, "PBE0-D3(BJ)": 0.18, "r²SCAN-D4": 0.19, "B2GP-PLYP-D3(BJ)": 0.06, "CCSD(T)": 0.15}, {"member": "e⁻ + SeEtCl → SeEt + Cl⁻ (X = Cl)", "ωB97M-V": -0.91, "PBE0-D3(BJ)": -0.8, "r²SCAN-D4": -0.87, "B2GP-PLYP-D3(BJ)": -0.9, "CCSD(T)": -0.88}], "agreement": {"margin": 0.05, "all methods": {"on_each_member's_sign": {"agree": 4, "disagree": 0}, "on_each_pair's_order": {"agree": 6, "disagree": 0}}, "PBE0-D3(BJ) against ωB97M-V": {"on_each_member's_sign": {"agree": 4, "disagree": 0}, "on_each_pair's_order": {"agree": 6, "disagree": 0}, "mean_difference": 0.103, "mean_absolute_difference_as_percent_of_the_mean_size": 6.6, "mean_absolute_difference_in_changes_between_members_as_percent_of_their_mean_size": 2.6}, "r²SCAN-D4 against ωB97M-V": {"on_each_member's_sign": {"agree": 4, "disagree": 0}, "on_each_pair's_order": {"agree": 6, "disagree": 0}, "mean_difference": 0.0475, "mean_absolute_difference_as_percent_of_the_mean_size": 3.0, "mean_absolute_difference_in_changes_between_members_as_percent_of_their_mean_size": 1.1}, "B2GP-PLYP-D3(BJ) against ωB97M-V": {"on_each_member's_sign": {"agree": 4, "disagree": 0}, "on_each_pair's_order": {"agree": 6, "disagree": 0}, "mean_difference": 0.0475, "mean_absolute_difference_as_percent_of_the_mean_size": 5.9, "mean_absolute_difference_in_changes_between_members_as_percent_of_their_mean_size": 7.0}, "CCSD(T) against ωB97M-V": {"on_each_member's_sign": {"agree": 4, "disagree": 0}, "on_each_pair's_order": {"agree": 6, "disagree": 0}, "mean_difference": 0.0425, "mean_absolute_difference_as_percent_of_the_mean_size": 2.7, "mean_absolute_difference_in_changes_between_members_as_percent_of_their_mean_size": 2.2}}}]}